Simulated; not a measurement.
{"property": "cleavage", "host": "NaCl", "host_structure": "rock-salt", "plane": "(1 0 0)", "series": ["The cleavage of rock-salt NaCl", "The cleavage of rock-salt crystals on (1 0 0)"], "definition": "The work of separation is the energy to part the crystal at a cut, per unit area, and so is the sum of the two new faces' energies. The rigid one moves the two sides apart with no atom relaxed, and the traction is its slope with the opening. The cut is the one with the lowest relaxed work that was found in the plane's own cell, and the lowest work also counts any wider cell that was searched. Griffith's toughness is the stress intensity at which a sharp mode-I crack on this plane releases the lowest work, by anisotropic elasticity in plane strain. It is given as a range over the directions of the crack's front. It leaves out lattice trapping and plastic flow, so a ductile metal's real toughness is far higher. The z axis is the plane's normal, so a slab's upper face is (1 0 0).", "method": "r²SCAN in VASP 6.6.1 (a patched build), on 12 atoms that are 16.8 Å thick, in a cell of 3.96 × 3.96 Å, with about 12.5 Å of vacuum once they're apart. The learned potential PET-MAD ranked 2 cuts of the plane's own cell, and searched the lowest for other forms, in 34 relaxations from shakes and bursts of heat. It searched 2 doubled cells and the 2×2 one likewise, for reconstructions and stepped cuts, in 1055 more. r²SCAN then relaxed the starts that are listed, and every value and structure here is DFT's. No atom was added or removed, and a reconstruction of a longer period would be missed. Proposed forms in which a layer peels off were left out, since in a metastable crystal they begin another phase. So were clean faces on which the search's heat or hard shakes had put an atom on another element's site, or sunk one metal below another, which takes diffusion. The slab's middle, with 4 of its atoms, was held as in the crystal. The rest was relaxed on 16 k-points, and the energy is on 32 k-points, with Gaussian smearing of 0.07 eV and, where its faces differ, a dipole correction. A relaxation had that only if the slab has a gap and its two vacuum levels differ by over 1 eV. The closed cell has the same points in the plane, and its cut was opened by lengthening its third vector. All values are from plane waves to 600 eV and the PAW datasets Na_pv and Cl_h. Stresses were corrected for the basis's Pulay stress. Moments, parallel on each face, were tried on the atoms that lose bonds, in the rigid cut and in any low slab with a gap under 0.6 eV. A magnetic state is given if it's over 4 meV lower, so where moments are just setting in, a traction can be too high by a few per cent of the peak. PBEsol and r²SCAN+rVV10 repeated the key energies, and the traction at r²SCAN's peak, as single points on its structures, strained to their own lattices, but for r²SCAN+rVV10, which is on r²SCAN's. HSE06 repeated the relaxed work on the unstrained structures and 16 k-points, with r²SCAN's change to the finer mesh added. The other functionals had the starting moments of r²SCAN's magnetic states, and tried no others. Bader's charges are from critic2. Neighbours are listed out to 3.41 Å, or to 1.22 times the nearest one's distance if that is more, and gaps are those on the k-mesh. There is no spin–orbit coupling, zero-point motion or temperature.", "known_errors": "On the cases calculated so far, the main method missed its check against published measurements, most of them taken from abstracts or at second hand: Griffith's toughness was off by 31% (0.18 MPa√m) at the median of 37 measured planes of brittle crystals, and too low in 25, and the order was right in 92% of the pairs whose measurements differ by over 30%. The plane of lowest toughness was one that is seen to cleave most readily in 36 of 47 crystals. In a sample of planes, a finer k-mesh or a thicker slab moved the work by under 1%, but by 3% where a face reconstructs deeply. Single points in a second code, our DFT code, on the same structures gave most works within 2%, and all within about 4%. With dispersion a slab still attracts its images: twice the vacuum raised such functionals' works by up to 0.013 J/m², which is 3% of a layered crystal's. A harder search of the wider cells was then added wherever a wider form competes, except in metallic elements, but such a plane may have a still lower one. The traction is that of the cut of the lowest rigid work, and on the learned potential another cut's peak is over 10% lower in 4% of planes.", "rigid_work_of_separation_J_per_m2": {"r2SCAN": 0.427, "PBEsol": 0.358, "r2SCAN+rVV10": 0.575}, "relaxed_work_of_separation_J_per_m2": {"r2SCAN": 0.412, "PBEsol": 0.343, "r2SCAN+rVV10": 0.564, "HSE06": 0.292}, "agreement_on_the_lowest_work": "The methods span 0.272 J/m², or 68% of their mean size.", "peak_traction_GPa": {"r2SCAN": 3.23, "PBEsol": 2.88, "r2SCAN+rVV10": 3.83}, "agreement_on_the_traction": "The methods span 0.95 GPa, or 29% of their mean size.", "opening_at_the_peak_r2SCAN_ang": 0.39, "Griffith_toughness_r2SCAN_MPa_sqrt_m": [0.14, 0.142], "stiffness_along_the_normal_r2SCAN_GPa": 60, "cut": {"bonds_broken_in_the_cell": "2 Na–Cl of 2.80 Å", "outermost_atoms": "1 Na + 1 Cl on both faces", "gap_between_its_atomic_planes_ang": 2.8, "bonds_broken_per_nm2": 12.8, "rigid_work_per_broken_bond_r2SCAN_eV": 0.21}, "perfect_crystal_r2SCAN": {"space_group": "Fm-3m (225)", "conventional_cell_to_which_the_indices_refer": {"a_ang": 5.597}, "gap_eV": 6.02, "atoms": [{"element": "Na", "neighbours_ang": "6 Cl at 2.799", "bader_charge_e": 0.88}, {"element": "Cl", "neighbours_ang": "6 Na at 2.799", "bader_charge_e": -0.88}]}, "rigid_opening_r2SCAN": {"columns": ["opening_ang", "energy_J_per_m2", "traction_GPa", "gap_eV"], "rows": ["0 | 0.0 | -0.02 | 6.02", "0.15 | 0.02 | 2.21 | 5.97", "0.3 | 0.062 | 3.09 | 5.92", "0.39 | 0.091 | 3.23 | 5.89", "0.45 | 0.111 | 3.17 | 5.87", "0.6 | 0.16 | 3.1 | 5.82", "0.8 | 0.219 | 2.62 | 5.74", "1.05 | 0.278 | 1.98 | 5.65", "1.4 | 0.336 | 1.21 | 5.55", "1.9 | 0.383 | 0.64 | 5.47", "2.6 | 0.411 | 0.19 | 5.45", "3.6 | 0.423 | 0.03 | 5.52", "apart | 0.427 | – | 5.8"]}, "starts_on_the_coarser_mesh_r2SCAN": [{"start": "the rigid cut", "work_J_per_m2": 0.41, "ended": "as the one given"}, {"start": "a shake of the best", "work_J_per_m2": 0.41}], "relaxed_slab_r2SCAN": {"slab_gap_eV": 5.92, "ionisation_energy_of_the_highest_filled_level_which_may_be_a_surface_state_eV": 6.97, "outermost_atoms_of_either_face": [{"element": "Cl", "depth_ang": 0.0, "moved_outwards_ang": 0.05, "moved_sideways_ang": 0.0, "neighbours_ang": "4 Na at 2.800, 1 Na at 2.819", "bader_charge_e": -0.88}, {"element": "Na", "depth_ang": 0.09, "moved_outwards_ang": -0.03, "moved_sideways_ang": 0.0, "neighbours_ang": "1 Cl at 2.762, 4 Cl at 2.800", "bader_charge_e": 0.89}], "structure": {"cell_ang": [[3.958, 0.0, 0.0], [0.0, 3.958, 0.0], [0.0, 0.0, 26.5]], "atoms_ang": ["Na 3.958 3.958 6.285", "Cl -1.979 1.979 6.196", "Na 5.937 5.937 9.014", "Cl 0.000 3.958 9.047", "Na 7.916 7.916 11.847", "Cl 1.979 5.937 11.847", "Na 9.895 9.895 14.646", "Cl 3.958 7.916 14.646", "Na 11.874 11.874 17.479", "Cl 5.937 9.895 17.446", "Na 13.852 13.852 20.209", "Cl 7.916 11.874 20.297"]}}, "run_times": ["r²SCAN relaxation of the crystal, in VASP (2 atoms): 82 s on 16 vCPUs (AMD EPYC).", "a search of cuts and their faces on the learned potential PET-MAD (12 atoms): 68 s on 16 vCPUs (Intel Xeon).", "r²SCAN relaxation of a slab, in VASP (12 atoms): 240 s on 16 vCPUs (AMD EPYC).", "r²SCAN relaxation of a slab, from a shake, in VASP (12 atoms): 308 s on 16 vCPUs (AMD EPYC).", "r²SCAN single point of the closed cell, in VASP, 2 runs (12 atoms): 39 to 72 s each on 16 vCPUs (AMD EPYC, Intel Xeon).", "r²SCAN single point of a slab, in VASP, 3 runs (12 atoms): 102 to 738 s each on 16 vCPUs (AMD EPYC).", "r²SCAN single point of a partly opened cut, in VASP, 11 runs (12 atoms): 64 to 132 s each on 16 vCPUs (AMD EPYC, Intel Xeon).", "PBEsol relaxation of the crystal, in VASP (2 atoms): 8 s on 16 vCPUs (AMD EPYC).", "PBEsol single point of the closed cell, in VASP (12 atoms): 23 s on 16 vCPUs (AMD EPYC).", "PBEsol single point of a slab, in VASP, 2 runs (12 atoms): 32 to 48 s each on 16 vCPUs (AMD EPYC).", "PBEsol single point of a partly opened cut, in VASP (12 atoms): 38 s on 16 vCPUs (AMD EPYC).", "r²SCAN+rVV10 single point of the closed cell, in VASP (12 atoms): 69 s on 16 vCPUs (AMD EPYC).", "r²SCAN+rVV10 single point of a slab, in VASP, 2 runs (12 atoms): 133 to 313 s each on 16 vCPUs (AMD EPYC).", "r²SCAN+rVV10 single point of a partly opened cut, in VASP (12 atoms): 136 s on 16 vCPUs (AMD EPYC).", "HSE06 single point of the closed cell, in VASP (12 atoms): 233 s on 32 vCPUs (AMD EPYC).", "HSE06 single point of a slab, in VASP (12 atoms): 392 s on 32 vCPUs (AMD EPYC).", "a search of faces in a wider cell on the learned potential PET-MAD, 3 runs (24 to 48 atoms): 474 to 1,493 s each on 16 vCPUs (AMD EPYC, Intel Xeon).", "r²SCAN phonons and stiffness of the unstrained crystal, in VASP (32 atoms): 455 s on 32 vCPUs (Intel Xeon)."]}